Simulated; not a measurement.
{"formula": "Mg3Nb2O8", "space_group": "Cmce", "property": "lattice thermal conductivity", "of": {"temperature_K": 300}, "method": {"name": "the phonons' Boltzmann equation with three-phonon, four-phonon and isotope scattering, and wave-like tunnelling between branches, on forces from r²SCAN", "program": "The DFT code, phono3py 4.13 and FourPhonon 1.3, with our own scripts for the force constants", "known_error": "In our test of r²SCAN near 300 K on 44 crystals that are bonded in three dimensions, it lay typically 13% above single crystals' measured values and 50% above polycrystals', and one in ten was off by a factor of 2."}, "notes": ["The crystal is taken as perfectly ordered, and any mixing of its elements on one kind of site, as in a solid solution, would usually lower the conductivity, and greatly if their masses differ widely.", "The conductivity is a mean over directions, for the perfect lattice as it is at 0 K, whether or not that survives to this temperature.", "The force constants were fitted to the forces in 54 randomly displaced supercells, with Born charges found by perturbation theory with r²SCAN.", "The strongest bonds set the cubic forces' share, which says little of a loosely held atom.", "The carriers' medians are weighted by the heat that each mode carries, and that of the free path needn't be the product of the other two. These medians follow whichever modes still carry the heat, so more scattering can raise them.", "Branches are counted from the lowest at each wavevector.", "The phonons' mesh has 210 wavevectors, and a listed mode's share of the heat is that of all its equivalent wavevectors together. The modes nearest Γ also stand for the longer waves that the mesh misses, so their shares, and those of the lowest frequencies, depend on the mesh.", "Tunnelling between branches is in the conductivity, and is left out of the shares of the heat and of the medians.", "The grains' walls are taken to scatter every phonon. The values by axis within one grain have the bulk crystal's tunnelling.", "An element's sites are numbered in the order in which the structure lists them.", "Wavevectors q are in the reciprocal axes of the conventional cell.", "The remaining notes are on the crystal's structure and ground state.", "In a wide-gap oxide of Ti, V, Nb, Ta, Mo or W, the gap in r²SCAN is typically 0 to 15% below the measured edge of absorption, by our tests."], "structure": {"cell": {"a": 6.124, "b": 11.861, "c": 8.574}, "sites": [["Mg", "4a", 0, 0, 0], ["Mg", "8e", 0.25, 0.1305, 0.25], ["Nb", "8f", 0, 0.1246, 0.6176], ["O", "8f", 0, 0.0012, 0.2423], ["O", "8f", 0, 0.2434, 0.2322], ["O", "16g", 0.2418, 0.1162, 0.4917]], "relaxed_in": "r²SCAN", "starting_structure": "a guess, made by putting other elements into another crystal's structure, and relaxing or resizing it with learned potentials"}, "values": {"conductivity_W_per_m_K": 8.9, "conductivity_by_axis_W_per_m_K": {"a": 9.8, "b": 7.1, "c": 9.8}, "isotopically_pure_conductivity_W_per_m_K": 8.9, "conductivity_in_100_nm_grains_W_per_m_K": 5.5, "conductivity_by_axis_within_one_100_nm_grain_W_per_m_K": {"a": 6.2, "b": 4.3, "c": 5.9}, "frequency_below_which_heat_is_carried_in_100_nm_grains_cm-1": {"50%": 93, "90%": 243}, "percent_of_heat_by_the_lowest_three_branches_in_100_nm_grains": 60, "lattice_thermal_diffusivity_mm2_per_s": 3.5, "isochoric_heat_capacity_MJ_per_m3_K": 2.56, "heat_carriers": {"median_free_path_nm": 55, "median_speed_km_per_s": 3.7, "median_lifetime_ps": 14, "percent_of_heat_capacity_that_carries_half_the_heat": 0.67}, "frequency_below_which_heat_is_carried_cm-1": {"50%": 75, "90%": 193}, "percent_of_heat_by_frequency_cm-1": {"0 to 50": 27, "50 to 100": 45, "100 to 150": 14, "150 to 200": 4, "200 to 250": 4, "250 to 300": 2, "over 300": 4}, "percent_of_heat_by_branch": {"1": 20, "2": 35, "3": 20, "4": 4, "5": 3, "6": 2, "7 to 78": 18}, "modes_that_carry_the_most_heat": [{"branch": 2, "at": "q = (0, 0, 1/5)", "equivalent_wavevectors": 2, "frequency_cm-1": 34, "speed_km_per_s": 4.3, "lifetime_ps": 98, "percent_of_heat": 4.8}, {"branch": 2, "at": "q = (1/7, 0, 0)", "equivalent_wavevectors": 2, "frequency_cm-1": 35, "speed_km_per_s": 4.4, "lifetime_ps": 86, "percent_of_heat": 4.3}, {"branch": 2, "at": "q = (1/7, 1/3, 1/5)", "equivalent_wavevectors": 8, "frequency_cm-1": 60, "speed_km_per_s": 4.0, "lifetime_ps": 27, "percent_of_heat": 3.8}, {"branch": 3, "at": "q = (1/7, 0, 1/5)", "equivalent_wavevectors": 4, "frequency_cm-1": 77, "speed_km_per_s": 6.6, "lifetime_ps": 16, "percent_of_heat": 3.2}, {"branch": 1, "at": "q = (1/7, 1/3, 0)", "equivalent_wavevectors": 4, "frequency_cm-1": 48, "speed_km_per_s": 3.9, "lifetime_ps": 39, "percent_of_heat": 2.9}, {"branch": 3, "at": "q = (0, 1/3, 0)", "equivalent_wavevectors": 2, "frequency_cm-1": 65, "speed_km_per_s": 6.5, "lifetime_ps": 20, "percent_of_heat": 2.8}, {"branch": 2, "at": "q = (1/7, 1/3, 0)", "equivalent_wavevectors": 4, "frequency_cm-1": 50, "speed_km_per_s": 4.1, "lifetime_ps": 32, "percent_of_heat": 2.7}, {"branch": 1, "at": "q = (0, 0, 1/5)", "equivalent_wavevectors": 2, "frequency_cm-1": 28, "speed_km_per_s": 3.6, "lifetime_ps": 79, "percent_of_heat": 2.6}], "heat_capacity_weighted_anharmonic_linewidth_percent_of_frequency": 1.7, "cubic_forces_at_classical_thermal_displacements_percent_of_harmonic": 15, "four_phonon_percent_of_heat_carrying_phonons_scattering": 3, "tunnelling_percent_of_conductivity": 6}, "ground_state": {"method": "r²SCAN", "program": "dft", "energy_above_hull_meV_per_atom": 46, "magnetic_order": "none"}, "notes_on_the_results": {"notes": ["The conductivity would be 3% higher without four-phonon scattering, and unchanged in the relaxation-time approximation.", "Our own correction for the longest sound waves, which phono3py's mesh samples poorly, gives 17% of the conductivity.", "Tunnelling isn't calculated again for the mean values without four-phonon scattering, with one isotope of each element and in grains, but is held at 0.56 W/(m K).", "By the fitted force constants, the lowest optical mode at Γ is 104 cm⁻¹, moving the atoms mostly along a, with 63% of its kinetic energy on Nb and 35% on O (33% on O3); and the lowest mode of the waves that double the cell, at q = (0, 0, 1/2), is 70 cm⁻¹, moving the atoms mostly along b, with 51% of its kinetic energy on Nb, 30% on O (14% on O3) and 19% on Mg (12% on Mg2).", "A separate calculation of its harmonic spectrum, by frozen waves, found no imaginary mode at its own wavevectors."]}, "run_times": {"this_property": ["Drawing of randomly displaced supercells: 2 s on 4 vCPUs (AMD EPYC).", "r²SCAN single point, 58 runs: from 8 s (104 atoms, 4 k-points) to 38 s (130 atoms, 4 k-points) on 16 vCPUs (AMD EPYC), summing to 17 min.", "r²SCAN DFPT permittivity and Born charges with their ground state (26 atoms, 45 k-points, further k-points of its own for the field's response): 17 s on 16 vCPUs (AMD EPYC).", "phono3py and FourPhonon, phonon Boltzmann transport with three-phonon scattering and randomly sampled four-phonon processes, after a fit of force constants to given forces (26 atoms, 210 three-phonon q-points): 6.5 min on 16 vCPUs (Intel Xeon).", "Together these used 6.4 vCPU-hours."]}}